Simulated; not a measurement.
{"material": "P6₃/mmc Er(10-11) on P2₁/c Ba₂Bi₂O₅(011)", "family": "metals on semiconductors and insulators", "design": {"substrate": "Ba2Bi2O5", "film": "Er", "fit": 1}, "method": "One abrupt interface between two stoichiometric slabs in vacuum, at 0 K, with the film strained to the substrate. Indices are on the axes of each space group's standard setting. Each crystal was relaxed beforehand in r²SCAN+rVV10 in VASP. The learned potential PET-MAD ranked its faces and endings, and with D3 chose the arrangement, and but for magnetic metals and some other magnets set the film's thinning and inner displacements and each slab's far face, which DFT holds as they are. r²SCAN+rVV10 in our DFT code (PAW, 480 eV, dipole correction) relaxed up to 6 Å on each side of the interface, and the same atoms of each slab alone, for up to three pairs of endings. The values are those of the pair with the highest work of separation less the cost of its two cuts, which is the potential's less what the bare slabs gain in DFT. Band edges are those of the unstrained bulk crystals in HSE06, plus any spin–orbit shift from r²SCAN in VASP, lined up by the atoms' potentials in each slab's middle, and followed to the interface along any field there.", "check_against_measurements": {"summary": "The barriers were compared with published measurements on 249 pairs, whatever face was measured and with a pair's two barriers related by its measured gap, and were 0.45 eV off for electrons and 0.53 for holes (root mean square), with the largest misses on wide gaps. Their differences between two substrates under one metal beat predicting none, though for electrons only narrowly without the gaps of over 5 eV, but those between two metals on one substrate didn't: they were 0.44 eV off against 0.38, though 70% of those measured at 0.2 eV or more had the right sign. The works were compared with those of 62 pairs, mostly from liquid drops on ceramics or glass and then raised by 28% (the median by which the solid metals' calculated surface energies exceed their liquids' measured surface tensions), and were 0.76 J/m² too high on average, most of all on nitrides, SiC and diamond, and their differences were worse than predicting none (1.04 against 0.54 J/m²). The dipole is unchecked. Where two metals' barriers were calculated to differ by 0.65 eV or more, the measured difference was typically a third of that, so a ranking of metals is the calculation's, and may not hold in real contacts. The 25 electron barriers that were calculated at 0.6 eV or less, with 1.5 eV or more for holes, were 0.5 eV too low on average. About a fifth of the library was added after this comparison: most of its magnets, ordered alloys and semimetals, every crystal of over 24 atoms, and those with Pr, Nd or a noble gas. Eleven electron barriers with those metals, seven of them Cr's, were then 0.77 eV off, or 0.43 without Cr on BN, which was 2.2 eV too low. Three more were stopped unfinished.", "properties": {"electron barrier": {"bar": "missed, with an error in a change of substrate of 0.63 eV, against a bar of 0.40 and 1.31 for predicting no change", "least_change_taken_as_resolved": "0.65 eV"}, "hole barrier": {"bar": "missed, with an error in a change of substrate of 0.80 eV, against a bar of 0.40 and 1.71 for predicting no change", "least_change_taken_as_resolved": "0.8 eV"}}, "failed": {"a barrier's change between two metals on one substrate": "an error of 0.44 eV, against a bar of 0.40 and 0.38 for predicting no change", "work of separation": "an error in a change of 1.04 J/m², against a bar of 0.45 and 0.54 for predicting no change"}}, "known_limit": "Against measurements of liquid metals on crystals with a gap, this method's works of separation did worse than predicting no change. They are those of ideal, clean faces, and can be many times the measured ones, above all on diamond, SiC and nitrides. Where our DFT code holds a lanthanide's 4f shell in the core, it uses pslibrary's PAW files with an added f projector. That projector was set by agreement with VASP, so a repeat in VASP isn't wholly independent.", "warnings": ["The 4f electrons of Er are held in the core, as for a trivalent atom, by pslibrary's PAW files with an added f projector that was set by agreement with VASP.", "Nothing tests how far the two crystals would react in time, or whether this interface could be grown. Other faces, endings or oxygen contents can give very different values."], "caution": "Some of these results are doubtful; see the notes after them.", "substrate": {"formula": "Ba2Bi2O5", "space_group": "P2_1/c", "lattice_lengths_A": [7.339, 7.543, 6.07], "face": "(011)", "cells_in_the_ending": 1, "outer_planes_before_relaxing": "BiO, BaO at 0.5 Å, O₂ at 0.9 Å, BaBi at 1.2 Å", "on_the_relaxed_bare_face": "each element's outermost atom lies at a depth of 0.0 Å for Bi, 0.4 Å for O and 0.5 Å for Ba", "hse06_gap_eV": 2.73, "r2scan_rvv10_gap_without_spin_orbit_coupling_eV": 2.18, "spin_orbit_coupling_included": true, "bare_ionisation_energy_eV": 4.58, "bare_electron_affinity_eV": 1.85}, "film": {"formula": "Er", "space_group": "P6_3/mmc", "lattice_lengths_A": [3.568, 3.568, 5.516], "face": "(10-11)", "cells_in_the_ending": 1, "outer_planes_before_relaxing": "Er, Er at 0.4 Å, Er at 2.7 Å", "note": "The lattice lengths are the unstrained crystal's, and the bare levels the strained film's.", "bare_work_function_eV": 3.27}, "fit": "6 cells of Er(10-11) on 2 of Ba₂Bi₂O₅(011), with [1-210] along [100], in 141.2 Å² and 204 atoms; the film is strained by +3.4% and +0.9% in the plane and −1.6% along its normal", "values": {"electron_barrier_eV": 0.43, "hole_barrier_eV": 2.3, "work_of_separation_J_per_m2": 3.2, "shortest_distance_across_A": 2.07, "interface_dipole_eV": 0.99}, "standard_errors": {}, "definitions": {"electron_barrier_eV": "The substrate's conduction edge less the Fermi level.", "hole_barrier_eV": "The Fermi level less the substrate's valence edge.", "work_of_separation_J_per_m2": "The energy to part the interface into two relaxed slabs, with the film still strained.", "shortest_distance_across_A": "The shortest distance between an atom of the substrate and one of the film.", "interface_dipole_eV": "How far joining raises the film's levels against the substrate's, from where a common vacuum level puts them."}, "search": ["the learned potential PET-MAD, with D3's dispersion, relaxed 32 placings, and has a work of separation of 3.01 J/m² for this one", "Ba₂Bi₂O₅ ends, before relaxing and in one cell of its face, in BiO, BaO at 0.5 Å, O₂ at 0.9 Å, BaBi at 1.2 Å", "Er ends, before relaxing and in one cell of its face, in Er, Er at 0.4 Å, Er at 2.7 Å", "the potential has no spin, and was given Y in place of Er"], "other_endings": [], "bonding": "shortest distance across 2.07 Å (Er–O, the film's atom first); contacts within 1.17 times their covalent radii and 0.7 Å of both atoms' shortest: Er–O 13.5 per nm² at 2.07–2.39 Å, Er–Bi 1.4 per nm² at 3.15–3.83 Å", "structure": {"cell_A": [[7.339, 0.0, 0.0], [2.235, 19.234, 0.0], [0.0, 0.0, 44.8]], "symbols": "Bi O O Ba O O Bi Ba O O Ba Bi O O Ba O O Bi Bi O O Ba O O Bi Ba O O Ba Bi O O Ba O O Bi Bi O O Ba O O Bi Ba O O Ba Bi O O Ba O O Bi Bi O O Ba O O Bi Ba O O Ba Bi O O Ba O O Bi Bi O O Ba O O Bi Ba O O Ba Bi O O Ba O O Bi Bi O O Ba O O Bi Ba O O Ba Bi O O Ba O O Bi Bi O O Ba O O Bi Ba O O Ba Bi O O Ba O O Bi Bi O O Ba O O Bi Ba O O Ba Bi O O Ba O O Bi Er Er Er Er Er Er Er Er Er Er Er Er Er Er Er Er Er Er Er Er Er Er Er Er Er Er Er Er Er Er Er Er Er Er Er Er Er Er Er Er Er Er Er Er Er Er Er Er Er Er Er Er Er Er Er Er Er Er Er Er", "substrate_atoms": 144, "positions_from_the_learned_potential_A": [[5.08, 7.88, 6.76], [3.09, 3.05, 7.16], [3.85, 9.49, 7.14], [1.45, 7.41, 7.32], [0.74, 5.0, 7.62], [3.86, 6.73, 7.91], [4.45, 1.68, 7.71], [0.88, 2.09, 7.8], [6.43, 8.23, 8.3], [5.77, 3.21, 8.66], [3.24, 4.61, 9.22], [6.88, 4.98, 9.27], [1.58, 9.72, 9.43], [3.48, 1.54, 9.58], [3.91, 8.56, 10.0], [1.35, 6.82, 9.92], [0.92, 3.79, 10.27], [7.63, 8.51, 10.46], [4.98, 1.92, 11.36], [4.23, 6.63, 11.67], [3.88, 3.64, 11.83], [1.32, 1.84, 11.83], [1.78, 8.73, 12.18], [3.66, 0.75, 12.46], [5.54, 5.27, 12.52], [1.88, 5.73, 12.55], [6.22, 2.21, 13.24], [6.78, 7.02, 13.24], [4.34, 8.31, 13.94], [8.02, 8.77, 13.97], [1.45, 3.68, 14.03], [4.44, 5.31, 14.31], [3.78, 2.59, 14.66], [1.22, 0.78, 14.66], [2.01, 7.45, 14.85], [7.46, 2.52, 15.11], [6.1, 5.61, 16.05], [4.22, 0.68, 16.32], [5.0, 7.35, 16.51], [2.44, 5.54, 16.51], [1.78, 2.82, 16.86], [4.78, 4.45, 17.14], [6.66, 8.98, 17.2], [3.0, 9.43, 17.23], [7.34, 5.92, 17.92], [6.78, 1.11, 17.92], [4.34, 2.4, 18.62], [0.68, 2.86, 18.65], [2.56, 7.38, 18.71], [5.56, 9.02, 18.99], [4.93, 6.22, 19.25], [2.41, 4.48, 19.39], [2.0, 1.52, 19.53], [1.3, 6.2, 19.84], [7.24, 9.25, 20.61], [5.49, 4.45, 21.17], [5.27, 1.46, 21.21], [3.54, 9.18, 21.15], [2.9, 6.56, 21.62], [5.87, 8.22, 21.83], [6.82, 3.18, 22.16], [3.02, 3.55, 21.94], [9.18, 17.94, 22.71], [0.74, 4.82, 22.82], [5.4, 6.17, 23.13], [1.64, 6.88, 23.48], [2.59, 1.27, 22.84], [5.47, 3.31, 23.91], [4.74, 0.59, 23.66], [5.51, 7.88, 25.76], [1.77, 5.6, 26.36], [1.33, 1.55, 25.07], [6.19, 17.49, 6.76], [4.21, 12.67, 7.16], [4.97, 19.11, 7.14], [2.57, 17.02, 7.32], [1.85, 14.62, 7.62], [4.97, 16.35, 7.91], [5.57, 11.3, 7.71], [2.0, 11.71, 7.8], [7.55, 17.85, 8.3], [6.89, 12.83, 8.66], [4.35, 14.22, 9.22], [8.0, 14.6, 9.27], [0.47, 0.1, 9.43], [4.59, 11.15, 9.58], [5.03, 18.18, 10.0], [2.47, 16.44, 9.92], [2.03, 13.4, 10.27], [8.74, 18.13, 10.46], [6.1, 11.53, 11.36], [5.34, 16.24, 11.67], [5.0, 13.26, 11.83], [2.44, 11.45, 11.83], [2.9, 18.35, 12.18], [4.78, 10.36, 12.46], [6.66, 14.89, 12.52], [3.0, 15.35, 12.55], [7.34, 11.83, 13.24], [7.9, 16.64, 13.24], [5.46, 17.93, 13.94], [9.14, 18.39, 13.97], [2.56, 13.3, 14.03], [5.56, 14.93, 14.31], [4.9, 12.21, 14.66], [2.34, 10.4, 14.66], [3.12, 17.06, 14.85], [8.58, 12.13, 15.11], [7.21, 15.23, 16.05], [5.33, 10.3, 16.32], [6.12, 16.96, 16.51], [3.56, 15.16, 16.51], [2.9, 12.43, 16.86], [5.89, 14.07, 17.14], [7.77, 18.59, 17.2], [4.11, 19.05, 17.23], [8.46, 15.53, 17.92], [7.9, 10.72, 17.92], [5.46, 12.01, 18.62], [1.8, 12.47, 18.65], [3.68, 17.0, 18.71], [6.68, 18.63, 18.99], [5.95, 15.91, 19.28], [3.49, 14.17, 19.4], [3.13, 11.23, 19.66], [2.27, 15.85, 19.7], [8.08, 18.77, 20.65], [6.41, 13.99, 20.94], [6.3, 11.03, 21.32], [4.17, 18.83, 21.24], [4.16, 15.91, 22.23], [6.53, 17.84, 21.64], [7.65, 12.81, 22.07], [4.02, 13.23, 21.86], [1.31, 9.06, 22.42], [8.86, 14.7, 22.64], [6.51, 15.92, 23.27], [2.64, 16.26, 23.62], [6.2, 12.94, 23.6], [7.65, 14.25, 25.8], [6.76, 9.78, 23.9], [7.13, 18.05, 25.86], [5.21, 15.39, 25.85], [3.27, 11.03, 24.84], [3.35, 9.68, 38.04], [3.24, 6.22, 37.6], [5.14, 8.19, 35.44], [5.06, 4.73, 34.95], [3.27, 6.66, 32.64], [5.16, 9.6, 32.17], [5.12, 5.17, 29.47], [3.34, 8.11, 29.6], [5.22, 9.68, 27.13], [3.57, 6.88, 26.35], [1.38, 3.27, 38.04], [3.51, 19.05, 37.6], [3.17, 1.78, 35.44], [5.32, 17.55, 34.95], [1.3, 0.25, 32.64], [3.19, 3.19, 32.17], [5.31, 17.88, 29.91], [1.18, 1.65, 29.35], [2.55, 3.69, 26.92], [5.53, 19.2, 26.89], [8.98, 16.1, 38.04], [1.54, 12.63, 37.6], [3.44, 14.6, 35.44], [3.35, 11.14, 34.95], [1.57, 13.07, 32.64], [3.46, 16.01, 32.17], [3.38, 11.54, 29.84], [9.02, 14.57, 29.65], [3.69, 16.13, 27.21], [5.7, 13.25, 25.69], [7.02, 9.68, 38.04], [6.91, 6.22, 37.6], [1.47, 8.19, 35.44], [1.39, 4.73, 34.95], [6.94, 6.66, 32.64], [1.49, 9.6, 32.17], [1.39, 5.2, 29.84], [7.0, 8.15, 29.68], [1.63, 9.79, 27.32], [7.22, 6.71, 26.67], [5.05, 3.27, 38.04], [7.18, 19.05, 37.6], [6.84, 1.78, 35.44], [8.99, 17.55, 34.95], [4.97, 0.25, 32.64], [6.86, 3.19, 32.17], [8.98, 17.96, 29.88], [4.89, 1.74, 29.3], [6.1, 3.28, 25.96], [8.99, 18.97, 26.68], [5.31, 16.1, 38.04], [5.21, 12.63, 37.6], [7.11, 14.6, 35.44], [7.02, 11.14, 34.95], [5.24, 13.07, 32.64], [7.13, 16.01, 32.17], [7.12, 11.61, 29.65], [5.3, 14.42, 29.58], [7.15, 16.07, 26.91], [1.79, 13.06, 26.69]], "relaxed_positions_A": [[5.08, 7.88, 6.76], [3.09, 3.05, 7.16], [3.85, 9.49, 7.14], [1.45, 7.41, 7.32], [0.74, 5.0, 7.62], [3.86, 6.73, 7.91], [4.45, 1.68, 7.71], [0.88, 2.09, 7.8], [6.43, 8.23, 8.3], [5.77, 3.21, 8.66], [3.24, 4.61, 9.22], [6.88, 4.98, 9.27], [1.58, 9.72, 9.43], [3.48, 1.54, 9.58], [3.91, 8.56, 10.0], [1.35, 6.82, 9.92], [0.92, 3.79, 10.27], [7.63, 8.51, 10.46], [4.98, 1.92, 11.36], [4.23, 6.63, 11.67], [3.88, 3.64, 11.83], [1.32, 1.84, 11.83], [1.78, 8.73, 12.18], [3.66, 0.75, 12.46], [5.54, 5.27, 12.52], [1.88, 5.73, 12.55], [6.22, 2.21, 13.24], [6.78, 7.02, 13.24], [4.34, 8.31, 13.94], [8.02, 8.77, 13.97], [1.45, 3.68, 14.03], [4.44, 5.31, 14.31], [3.78, 2.59, 14.66], [1.22, 0.78, 14.66], [2.01, 7.45, 14.85], [7.46, 2.52, 15.11], [6.1, 5.61, 16.05], [4.22, 0.68, 16.32], [5.0, 7.35, 16.51], [2.44, 5.54, 16.51], [1.78, 2.82, 16.86], [4.78, 4.45, 17.14], [6.66, 8.98, 17.2], [3.0, 9.43, 17.23], [7.34, 5.92, 17.92], [6.78, 1.11, 17.92], [4.34, 2.4, 18.62], [0.68, 2.86, 18.65], [2.56, 7.38, 18.71], [5.56, 9.02, 18.99], [4.97, 6.2, 19.26], [2.35, 4.4, 19.37], [1.96, 1.45, 19.48], [1.47, 6.21, 20.05], [7.15, 9.2, 20.57], [5.31, 4.21, 20.97], [4.98, 1.38, 21.11], [3.49, 9.13, 21.15], [3.21, 6.41, 21.36], [5.86, 8.12, 21.77], [6.72, 3.08, 21.96], [2.91, 3.62, 21.92], [9.38, 17.85, 23.01], [0.49, 4.8, 22.21], [5.4, 6.06, 22.98], [1.65, 7.36, 24.07], [2.45, 1.26, 22.91], [5.47, 3.31, 23.82], [4.72, 0.63, 23.58], [5.42, 7.9, 25.84], [1.79, 5.49, 27.09], [1.34, 1.75, 24.89], [6.19, 17.49, 6.76], [4.21, 12.67, 7.16], [4.97, 19.11, 7.14], [2.57, 17.02, 7.32], [1.85, 14.62, 7.62], [4.97, 16.35, 7.91], [5.57, 11.3, 7.71], [2.0, 11.71, 7.8], [7.55, 17.85, 8.3], [6.89, 12.83, 8.66], [4.35, 14.22, 9.22], [8.0, 14.6, 9.27], [0.47, 0.1, 9.43], [4.59, 11.15, 9.58], [5.03, 18.18, 10.0], [2.47, 16.44, 9.92], [2.03, 13.4, 10.27], [8.74, 18.13, 10.46], [6.1, 11.53, 11.36], [5.34, 16.24, 11.67], [5.0, 13.26, 11.83], [2.44, 11.45, 11.83], [2.9, 18.35, 12.18], [4.78, 10.36, 12.46], [6.66, 14.89, 12.52], [3.0, 15.35, 12.55], [7.34, 11.83, 13.24], [7.9, 16.64, 13.24], [5.46, 17.93, 13.94], [9.14, 18.39, 13.97], [2.56, 13.3, 14.03], [5.56, 14.93, 14.31], [4.9, 12.21, 14.66], [2.34, 10.4, 14.66], [3.12, 17.06, 14.85], [8.58, 12.13, 15.11], [7.21, 15.23, 16.05], [5.33, 10.3, 16.32], [6.12, 16.96, 16.51], [3.56, 15.16, 16.51], [2.9, 12.43, 16.86], [5.89, 14.07, 17.14], [7.77, 18.59, 17.2], [4.11, 19.05, 17.23], [8.46, 15.53, 17.92], [7.9, 10.72, 17.92], [5.46, 12.01, 18.62], [1.8, 12.47, 18.65], [3.68, 17.0, 18.71], [6.68, 18.63, 18.99], [5.95, 15.87, 19.36], [3.48, 14.21, 19.36], [3.1, 11.15, 19.55], [2.25, 15.84, 19.73], [8.11, 18.87, 20.56], [6.34, 13.71, 20.66], [6.1, 10.84, 21.32], [4.26, 18.73, 21.24], [4.48, 16.08, 22.42], [6.7, 17.82, 21.61], [7.64, 12.72, 21.91], [4.04, 13.54, 22.02], [1.28, 8.96, 22.59], [8.88, 14.45, 21.94], [7.33, 16.0, 23.22], [3.43, 16.72, 24.18], [6.35, 13.09, 23.6], [7.59, 14.57, 25.68], [6.59, 9.88, 23.79], [7.2, 18.13, 25.8], [5.37, 14.91, 27.16], [3.36, 11.23, 24.83], [3.4, 9.79, 37.69], [3.3, 6.33, 37.24], [5.2, 8.3, 35.09], [5.11, 4.84, 34.59], [3.33, 6.77, 32.28], [5.22, 9.71, 31.81], [5.19, 5.25, 29.46], [3.39, 8.24, 29.46], [5.21, 9.68, 27.02], [3.57, 6.85, 26.53], [1.44, 3.38, 37.69], [3.57, 19.16, 37.24], [3.23, 1.89, 35.09], [5.38, 17.66, 34.59], [1.36, 0.36, 32.28], [3.25, 3.3, 31.81], [5.36, 18.04, 29.75], [1.25, 1.62, 29.16], [2.74, 3.58, 26.83], [5.44, 19.12, 26.62], [9.04, 16.21, 37.69], [1.6, 12.75, 37.24], [3.49, 14.71, 35.09], [3.41, 11.25, 34.59], [1.62, 13.18, 32.28], [3.52, 16.12, 31.81], [3.41, 11.61, 29.55], [9.05, 14.58, 29.45], [3.68, 16.24, 27.19], [5.79, 13.35, 25.63], [7.07, 9.79, 37.69], [6.97, 6.33, 37.24], [1.53, 8.3, 35.09], [1.44, 4.84, 34.59], [7.0, 6.77, 32.28], [1.55, 9.71, 31.81], [1.5, 5.39, 29.34], [7.04, 8.22, 29.46], [1.63, 9.79, 27.03], [7.19, 6.78, 26.58], [5.11, 3.38, 37.69], [7.23, 19.16, 37.24], [6.9, 1.89, 35.09], [9.05, 17.66, 34.59], [5.03, 0.36, 32.28], [6.92, 3.3, 31.81], [9.04, 17.99, 29.63], [4.96, 1.74, 29.02], [6.13, 3.36, 25.78], [9.01, 19.06, 26.42], [5.37, 16.21, 37.69], [5.27, 12.75, 37.24], [7.16, 14.71, 35.09], [7.08, 11.25, 34.59], [5.29, 13.18, 32.28], [7.18, 16.12, 31.81], [7.19, 11.6, 29.45], [5.35, 14.41, 29.27], [7.15, 16.24, 26.95], [1.86, 13.41, 26.32]], "largest_force_eV_per_A": 0.062}, "notes_on_the_results": {"warnings": ["The joined cell has rearranged, moving an atom of O in Ba₂Bi₂O₅ by 3.4 Å and an atom of Er in Er by 2.5 Å, and another search could end elsewhere.", "The crystals have begun to react or mix, and the values include that. These atoms have lost at least half of their shortest bonds to their own crystal, and are bonded to the other: 3 Bi of Ba₂Bi₂O₅ (from O to Er) and 5 O of Ba₂Bi₂O₅ (from Bi to Er)."]}, "run_times": ["structure search with the learned potential PET-MAD and D3 (204 atoms): 519 s on 16 vCPUs (Intel Xeon).", "r²SCAN+rVV10 potentials and edges of a bulk crystal in our DFT code (18 atoms): 12 s on 16 vCPUs (Intel Xeon).", "HSE06 band edges of a bulk crystal in our DFT code (18 atoms): 12 s on 60 vCPUs (AMD EPYC).", "r²SCAN+rVV10 relaxation of a slab in our DFT code, 3 runs (60 to 204 atoms): 171 to 1,776 s each on 16 vCPUs (AMD EPYC, Intel Xeon).", "r²SCAN+rVV10 single point of a slab in our DFT code (204 atoms): 393 s on 60 vCPUs (Intel Xeon).", "r²SCAN+rVV10 single point of a slab in our DFT code, 2 runs (60 to 144 atoms): 156 to 253 s each on 16 vCPUs (Intel Xeon)."]}